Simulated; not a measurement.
{"material": "Pmmn Cu₃Sn(001) on F-43m BeTe(100)", "family": "metals on semiconductors and insulators", "design": {"substrate": "BeTe", "film": "Cu3Sn", "fit": 1}, "method": "One abrupt interface between two stoichiometric slabs in vacuum, at 0 K, with the film strained to the substrate. Indices are on the axes of each space group's standard setting. Each crystal was relaxed beforehand in r²SCAN+rVV10 in VASP. The learned potential PET-MAD ranked its faces and endings, and with D3 chose the arrangement, and but for magnetic metals and some other magnets set the film's thinning and inner displacements and each slab's far face, which DFT holds as they are. r²SCAN+rVV10 in our DFT code (PAW, 480 eV, dipole correction) relaxed up to 6 Å on each side of the interface, and the same atoms of each slab alone, for up to three pairs of endings. The values are those of the pair with the highest work of separation less the cost of its two cuts, which is the potential's less what the bare slabs gain in DFT. Band edges are those of the unstrained bulk crystals in HSE06, plus any spin–orbit shift from r²SCAN in VASP, lined up by the atoms' potentials in each slab's middle, and followed to the interface along any field there.", "check_against_measurements": {"summary": "The barriers were compared with published measurements on 249 pairs, whatever face was measured and with a pair's two barriers related by its measured gap, and were 0.45 eV off for electrons and 0.53 for holes (root mean square), with the largest misses on wide gaps. Their differences between two substrates under one metal beat predicting none, though for electrons only narrowly without the gaps of over 5 eV, but those between two metals on one substrate didn't: they were 0.44 eV off against 0.38, though 70% of those measured at 0.2 eV or more had the right sign. The works were compared with those of 62 pairs, mostly from liquid drops on ceramics or glass and then raised by 28% (the median by which the solid metals' calculated surface energies exceed their liquids' measured surface tensions), and were 0.76 J/m² too high on average, most of all on nitrides, SiC and diamond, and their differences were worse than predicting none (1.04 against 0.54 J/m²). The dipole is unchecked. Where two metals' barriers were calculated to differ by 0.65 eV or more, the measured difference was typically a third of that, so a ranking of metals is the calculation's, and may not hold in real contacts. The 25 electron barriers that were calculated at 0.6 eV or less, with 1.5 eV or more for holes, were 0.5 eV too low on average. About a fifth of the library was added after this comparison: most of its magnets, ordered alloys and semimetals, every crystal of over 24 atoms, and those with Pr, Nd or a noble gas. Eleven electron barriers with those metals, seven of them Cr's, were then 0.77 eV off, or 0.43 without Cr on BN, which was 2.2 eV too low. Three more were stopped unfinished.", "properties": {"electron barrier": {"bar": "missed, with an error in a change of substrate of 0.63 eV, against a bar of 0.40 and 1.31 for predicting no change", "least_change_taken_as_resolved": "0.65 eV"}, "hole barrier": {"bar": "missed, with an error in a change of substrate of 0.80 eV, against a bar of 0.40 and 1.71 for predicting no change", "least_change_taken_as_resolved": "0.8 eV"}}, "failed": {"a barrier's change between two metals on one substrate": "an error of 0.44 eV, against a bar of 0.40 and 0.38 for predicting no change", "work of separation": "an error in a change of 1.04 J/m², against a bar of 0.45 and 0.54 for predicting no change"}}, "known_limit": "Against measurements of liquid metals on crystals with a gap, this method's works of separation did worse than predicting no change. They are those of ideal, clean faces, and can be many times the measured ones, above all on diamond, SiC and nitrides. Our DFT code often warns that a k-mesh, which is shifted off Γ, lacks the crystal's symmetry. For 107 bulk crystals with that warning, the HSE06 gaps were within 0.1 eV of VASP's. Its effect on the slabs is untested.", "warnings": ["Nothing tests how far the two crystals would react in time, or whether this interface could be grown. Other faces, endings or oxygen contents can give very different values."], "caution": "Some of these results are doubtful; see the notes after them.", "substrate": {"formula": "BeTe", "space_group": "F-43m", "lattice_lengths_A": [5.645, 5.645, 5.645], "face": "(100)", "cells_in_the_ending": 2, "outer_planes_before_relaxing": "Be, Te₂ at 1.4 Å, Be₂ at 2.8 Å", "on_the_relaxed_bare_face": "each element's outermost atom lies at a depth of 0.0 Å for Te and 0.5 Å for Be", "hse06_gap_eV": 2.38, "r2scan_rvv10_gap_without_spin_orbit_coupling_eV": 2.3, "spin_orbit_coupling_included": true, "bare_ionisation_energy_eV": 5.86, "bare_electron_affinity_eV": 3.48}, "film": {"formula": "Cu3Sn", "space_group": "Pmmn", "lattice_lengths_A": [4.282, 5.459, 4.757], "face": "(001)", "cells_in_the_ending": 1, "outer_planes_before_relaxing": "CuSn, Cu₂ at 0.9 Å, Cu₂ at 2.4 Å", "on_the_relaxed_bare_face": "each element's outermost atom lies at a depth of 0.0 Å for Sn and 0.5 Å for Cu", "note": "The lattice lengths are the unstrained crystal's, and the bare levels the strained film's.", "bare_work_function_eV": 4.57}, "fit": "4 cells of Cu₃Sn(001) on 6 of BeTe(100), with [010] along [001], in 95.6 Å² and 180 atoms; the film is strained by +3.4% and −1.1% in the plane and −1.3% along its normal", "values": {"electron_barrier_eV": 1.75, "hole_barrier_eV": 0.64, "work_of_separation_J_per_m2": 0.92, "shortest_distance_across_A": 2.2, "interface_dipole_eV": -0.65}, "standard_errors": {}, "definitions": {"electron_barrier_eV": "The substrate's conduction edge less the Fermi level.", "hole_barrier_eV": "The Fermi level less the substrate's valence edge.", "work_of_separation_J_per_m2": "The energy to part the interface into two relaxed slabs, with the film still strained.", "shortest_distance_across_A": "The shortest distance between an atom of the substrate and one of the film.", "interface_dipole_eV": "How far joining raises the film's levels against the substrate's, from where a common vacuum level puts them."}, "search": ["the learned potential PET-MAD, with D3's dispersion, relaxed 32 placings of 2 pairs of endings, and has a work of separation of 0.94 J/m² for this one", "BeTe(100) is made neutral by a partly filled outer plane, and ends, before relaxing and in 2 cells of its face, in Be, Te₂ at 1.4 Å, Be₂ at 2.8 Å", "Cu₃Sn ends, before relaxing and in one cell of its face, in CuSn, Cu₂ at 0.9 Å, Cu₂ at 2.4 Å"], "other_endings": ["in the same DFT with BeTe ending in Te, Be₂ at 1.4 Å, Te₂ at 2.8 Å, which ranks 0.19 J/m² behind: electron barrier 1.43 eV, hole barrier 0.95 eV, dipole −0.88 eV and work of separation 0.79 J/m², with a bare ionisation energy of 6.40 eV for BeTe and Cu–Te nearest across (its joined cell's furthest atom, of Te, moved 0.93 Å)"], "bonding": "shortest distance across 2.20 Å (Cu–Be, the film's atom first); contacts within 1.17 times their covalent radii and 0.7 Å of both atoms' shortest: Cu–Be 10.5 per nm² at 2.20–2.56 Å, Sn–Te 4.2 per nm² at 2.92–3.20 Å, Cu–Te 1.0 per nm² at 2.99 Å", "structure": {"cell_A": [[3.992, 3.992, 0.0], [-11.975, 11.975, 0.0], [0.0, 0.0, 46.08]], "symbols": "Be Te Te Be Be Te Te Be Be Te Te Be Be Te Te Be Be Te Te Be Be Te Te Be Be Te Te Be Be Te Te Be Be Te Te Be Be Te Te Be Be Te Te Be Be Te Te Be Be Te Te Be Be Te Te Be Be Te Te Be Be Te Te Be Be Te Te Be Be Te Te Be Be Te Te Be Be Te Te Be Be Te Te Be Sn Cu Cu Cu Cu Cu Cu Sn Sn Cu Cu Cu Cu Cu Cu Sn Sn Cu Cu Cu Cu Cu Cu Sn Sn Cu Cu Cu Cu Cu Cu Sn Sn Cu Cu Cu Cu Cu Cu Sn Sn Cu Cu Cu Cu Cu Cu Sn Sn Cu Cu Cu Cu Cu Cu Sn Sn Cu Cu Cu Cu Cu Cu Sn Sn Cu Cu Cu Cu Cu Cu Sn Sn Cu Cu Cu Cu Cu Cu Sn Sn Cu Cu Cu Cu Cu Cu Sn Sn Cu Cu Cu Cu Cu Cu Sn", "substrate_atoms": 84, "positions_from_the_learned_potential_A": [[-1.92, 5.99, 7.23], [-1.99, 3.79, 6.98], [2.0, 4.19, 6.99], [-3.99, 4.0, 8.45], [0.0, 3.98, 8.45], [-0.01, 5.99, 9.9], [0.01, 2.0, 9.91], [-2.0, 5.99, 11.31], [-2.0, 2.0, 11.31], [-2.0, 3.99, 12.72], [2.0, 3.99, 12.72], [0.0, 0.0, 14.13], [0.0, 3.99, 14.13], [0.0, 5.99, 15.54], [-0.0, 2.0, 15.54], [-2.0, 5.99, 16.95], [-2.0, 2.0, 16.95], [-2.0, 3.99, 18.36], [2.0, 3.99, 18.36], [-0.0, 0.0, 19.79], [-0.0, 3.96, 19.78], [-0.0, 5.99, 21.15], [-0.01, 1.97, 21.25], [1.96, 2.04, 22.7], [1.93, 5.98, 22.63], [-2.18, 4.09, 23.88], [1.85, 4.03, 24.17], [-0.35, 4.56, 25.26], [-5.91, 9.98, 7.23], [-5.98, 7.78, 6.98], [-1.99, 8.18, 6.99], [-7.98, 7.99, 8.45], [-3.99, 7.98, 8.45], [-4.01, 9.98, 9.9], [-3.98, 5.99, 9.91], [-5.99, 9.98, 11.31], [-2.0, 9.98, 11.31], [-5.99, 7.98, 12.72], [-2.0, 7.98, 12.72], [-0.0, 7.98, 14.13], [-3.99, 7.98, 14.13], [-3.99, 9.98, 15.54], [-3.99, 5.99, 15.54], [-5.99, 9.98, 16.95], [-2.0, 9.98, 16.95], [-5.99, 7.98, 18.36], [-2.0, 7.98, 18.36], [0.0, 7.98, 19.74], [-4.0, 7.99, 19.73], [-3.97, 9.98, 21.13], [-4.02, 6.0, 21.12], [-2.02, 6.01, 22.48], [-5.98, 5.99, 22.56], [-5.84, 8.01, 23.89], [-2.01, 7.97, 23.96], [-3.93, 8.13, 25.38], [-9.9, 13.97, 7.23], [-9.97, 11.77, 6.98], [-5.99, 12.17, 6.99], [0.0, 0.01, 8.45], [-7.98, 11.97, 8.45], [-8.0, 13.97, 9.9], [-7.97, 9.98, 9.91], [-9.98, 13.97, 11.31], [-5.99, 13.97, 11.31], [-9.98, 11.97, 12.72], [-5.99, 11.97, 12.72], [-3.99, 11.97, 14.13], [-7.98, 11.97, 14.13], [-7.98, 13.97, 15.54], [-7.98, 9.98, 15.54], [-9.98, 13.97, 16.95], [-5.99, 13.97, 16.95], [-9.98, 11.97, 18.36], [-5.99, 11.97, 18.36], [-7.98, 7.99, 19.74], [-7.99, 12.0, 19.77], [-8.01, 13.99, 21.24], [-7.97, 9.98, 21.12], [-5.97, 10.0, 22.5], [-9.93, 9.94, 22.55], [-9.75, 11.91, 23.97], [-5.75, 11.92, 23.92], [-7.64, 11.65, 25.29], [-6.77, 11.29, 39.1], [-8.76, 9.29, 38.66], [-6.28, 8.78, 38.21], [-4.25, 10.8, 38.21], [-7.71, 10.34, 36.68], [-5.82, 12.23, 36.68], [-5.27, 9.79, 36.08], [-7.26, 7.79, 35.88], [-6.77, 11.29, 34.35], [-8.76, 9.29, 34.19], [-6.28, 8.78, 33.51], [-4.26, 10.8, 33.51], [-7.75, 10.3, 32.03], [-5.78, 12.28, 32.03], [-5.27, 9.79, 31.37], [-7.26, 7.79, 31.2], [-6.79, 11.22, 29.64], [-8.79, 9.23, 29.44], [-6.34, 8.7, 28.8], [-4.28, 10.81, 28.87], [-7.79, 10.3, 27.25], [-5.95, 12.15, 27.18], [-5.28, 9.7, 26.77], [-7.37, 7.77, 26.41], [2.21, 2.31, 39.1], [0.22, 0.31, 38.66], [-9.28, 11.77, 38.21], [-7.25, 13.8, 38.21], [1.27, 1.36, 36.68], [3.16, 3.25, 36.68], [-8.26, 12.79, 36.08], [-10.26, 10.79, 35.88], [2.21, 2.31, 34.35], [0.22, 0.31, 34.19], [-9.27, 11.78, 33.51], [-7.25, 13.8, 33.51], [1.23, 1.32, 32.03], [3.2, 3.29, 32.03], [-8.25, 12.76, 31.38], [-10.23, 10.78, 31.3], [2.22, 2.3, 29.71], [0.21, 0.33, 29.68], [-9.35, 11.68, 28.98], [-7.23, 13.79, 29.08], [1.2, 1.27, 27.52], [3.25, 3.33, 27.52], [-8.34, 12.84, 27.06], [-10.36, 10.76, 26.61], [-0.78, 5.3, 39.1], [-2.77, 3.3, 38.66], [-0.29, 2.79, 38.21], [1.73, 4.82, 38.21], [-1.72, 4.36, 36.68], [0.17, 6.25, 36.68], [0.72, 3.8, 36.08], [-1.28, 1.81, 35.88], [-0.78, 5.3, 34.35], [-2.78, 3.31, 34.19], [-0.29, 2.8, 33.51], [1.73, 4.81, 33.51], [-1.77, 4.32, 32.03], [0.21, 6.29, 32.03], [0.71, 3.82, 31.36], [-1.31, 1.84, 31.26], [-0.76, 5.39, 29.69], [-2.76, 3.35, 29.35], [-0.27, 2.85, 29.01], [1.77, 4.88, 28.94], [-1.6, 4.44, 27.29], [0.17, 6.2, 27.2], [0.86, 3.73, 26.89], [-1.19, 1.86, 26.65], [-3.77, 8.29, 39.1], [-5.77, 6.3, 38.66], [-3.29, 5.78, 38.21], [-1.26, 7.81, 38.21], [-4.72, 7.35, 36.68], [-2.83, 9.24, 36.68], [-2.28, 6.8, 36.08], [-4.27, 4.8, 35.88], [-3.77, 8.3, 34.35], [-5.77, 6.3, 34.19], [-3.29, 5.79, 33.51], [-1.27, 7.81, 33.51], [-4.76, 7.31, 32.03], [-2.79, 9.28, 32.03], [-2.29, 6.8, 31.38], [-4.27, 4.79, 31.17], [-3.78, 8.29, 29.66], [-5.78, 6.27, 29.43], [-3.25, 5.8, 28.84], [-1.24, 7.86, 28.74], [-4.74, 7.27, 27.33], [-2.88, 9.26, 27.26], [-2.28, 6.85, 26.64], [-4.18, 4.79, 26.4]], "relaxed_positions_A": [[-1.92, 5.99, 7.23], [-1.99, 3.79, 6.98], [2.0, 4.19, 6.99], [-3.99, 4.0, 8.45], [0.0, 3.98, 8.45], [-0.01, 5.99, 9.9], [0.01, 2.0, 9.91], [-2.0, 5.99, 11.31], [-2.0, 2.0, 11.31], [-2.0, 3.99, 12.72], [2.0, 3.99, 12.72], [0.0, 0.0, 14.13], [0.0, 3.99, 14.13], [0.0, 5.99, 15.54], [0.0, 2.0, 15.54], [-2.0, 5.99, 16.95], [-2.0, 2.0, 16.95], [-2.0, 3.99, 18.36], [2.0, 3.99, 18.36], [-0.0, 0.01, 19.79], [-0.0, 3.98, 19.79], [-0.0, 6.0, 21.14], [-0.01, 1.99, 21.25], [1.98, 2.05, 22.7], [1.94, 6.02, 22.61], [-2.17, 4.11, 23.88], [1.85, 4.08, 24.14], [-0.34, 4.57, 25.29], [-5.91, 9.98, 7.23], [-5.98, 7.78, 6.98], [-1.99, 8.18, 6.99], [-7.98, 7.99, 8.45], [-3.99, 7.98, 8.45], [-4.01, 9.98, 9.9], [-3.98, 5.99, 9.91], [-5.99, 9.98, 11.31], [-2.0, 9.98, 11.31], [-5.99, 7.98, 12.72], [-2.0, 7.98, 12.72], [0.0, 7.98, 14.13], [-3.99, 7.98, 14.13], [-3.99, 9.98, 15.54], [-3.99, 5.99, 15.54], [-5.99, 9.98, 16.95], [-2.0, 9.98, 16.95], [-5.99, 7.98, 18.36], [-2.0, 7.98, 18.36], [0.0, 7.99, 19.74], [-3.99, 7.99, 19.73], [-3.96, 9.97, 21.13], [-4.01, 6.01, 21.12], [-2.02, 6.03, 22.49], [-5.98, 6.0, 22.55], [-5.86, 8.01, 23.94], [-2.01, 8.01, 23.97], [-3.92, 8.14, 25.41], [-9.9, 13.97, 7.23], [-9.97, 11.77, 6.98], [-5.99, 12.17, 6.99], [0.0, 0.01, 8.45], [-7.98, 11.97, 8.45], [-8.0, 13.97, 9.9], [-7.97, 9.98, 9.91], [-9.98, 13.97, 11.31], [-5.99, 13.97, 11.31], [-9.98, 11.97, 12.72], [-5.99, 11.97, 12.72], [-3.99, 11.97, 14.13], [-7.98, 11.97, 14.13], [-7.98, 13.97, 15.54], [-7.98, 9.98, 15.54], [-9.98, 13.97, 16.95], [-5.99, 13.97, 16.95], [-9.98, 11.97, 18.36], [-5.99, 11.97, 18.36], [-7.98, 7.98, 19.74], [-7.98, 12.01, 19.78], [-8.0, 14.0, 21.24], [-7.96, 9.98, 21.11], [-5.97, 10.0, 22.49], [-9.91, 9.95, 22.55], [-9.7, 11.91, 24.03], [-5.72, 11.93, 23.87], [-7.54, 11.65, 25.31], [-6.78, 11.27, 39.2], [-8.77, 9.27, 38.76], [-6.29, 8.76, 38.31], [-4.26, 10.78, 38.32], [-7.72, 10.32, 36.78], [-5.83, 12.21, 36.78], [-5.28, 9.77, 36.18], [-7.27, 7.77, 35.99], [-6.78, 11.27, 34.45], [-8.77, 9.27, 34.29], [-6.29, 8.76, 33.62], [-4.27, 10.78, 33.62], [-7.76, 10.28, 32.13], [-5.79, 12.25, 32.13], [-5.28, 9.77, 31.48], [-7.27, 7.78, 31.25], [-6.8, 11.2, 29.7], [-8.79, 9.22, 29.45], [-6.34, 8.69, 28.82], [-4.3, 10.78, 28.91], [-7.78, 10.33, 27.25], [-5.93, 12.18, 27.24], [-5.28, 9.73, 26.79], [-7.36, 7.77, 26.47], [2.2, 2.29, 39.2], [0.21, 0.29, 38.76], [-9.28, 11.75, 38.31], [-7.26, 13.78, 38.32], [1.26, 1.34, 36.78], [3.15, 3.23, 36.78], [-8.27, 12.76, 36.18], [-10.27, 10.77, 35.99], [2.21, 2.29, 34.45], [0.21, 0.29, 34.29], [-9.28, 11.75, 33.62], [-7.26, 13.77, 33.62], [1.22, 1.3, 32.13], [3.19, 3.27, 32.13], [-8.25, 12.75, 31.5], [-10.23, 10.76, 31.35], [2.21, 2.27, 29.79], [0.2, 0.3, 29.76], [-9.35, 11.66, 28.98], [-7.25, 13.76, 29.11], [1.19, 1.25, 27.59], [3.23, 3.3, 27.6], [-8.35, 12.83, 27.05], [-10.38, 10.77, 26.63], [-0.79, 5.28, 39.2], [-2.78, 3.28, 38.76], [-0.3, 2.77, 38.31], [1.72, 4.79, 38.32], [-1.73, 4.33, 36.78], [0.16, 6.23, 36.78], [0.71, 3.78, 36.18], [-1.29, 1.79, 35.99], [-0.79, 5.28, 34.45], [-2.78, 3.28, 34.29], [-0.3, 2.77, 33.62], [1.72, 4.79, 33.62], [-1.77, 4.3, 32.13], [0.2, 6.27, 32.13], [0.69, 3.8, 31.48], [-1.33, 1.81, 31.33], [-0.76, 5.36, 29.74], [-2.77, 3.32, 29.35], [-0.27, 2.83, 29.07], [1.74, 4.83, 28.98], [-1.62, 4.39, 27.3], [0.17, 6.15, 27.2], [0.83, 3.69, 26.94], [-1.19, 1.79, 26.69], [-3.78, 8.27, 39.2], [-5.77, 6.28, 38.76], [-3.3, 5.76, 38.31], [-1.27, 7.79, 38.32], [-4.73, 7.33, 36.78], [-2.84, 9.22, 36.78], [-2.28, 6.78, 36.18], [-4.28, 4.78, 35.99], [-3.78, 8.28, 34.45], [-5.78, 6.28, 34.29], [-3.29, 5.77, 33.62], [-1.27, 7.79, 33.62], [-4.77, 7.29, 32.13], [-2.8, 9.26, 32.13], [-2.29, 6.77, 31.49], [-4.28, 4.76, 31.22], [-3.78, 8.27, 29.73], [-5.78, 6.26, 29.44], [-3.25, 5.78, 28.88], [-1.24, 7.83, 28.76], [-4.74, 7.28, 27.35], [-2.87, 9.24, 27.29], [-2.3, 6.8, 26.69], [-4.21, 4.77, 26.44]], "largest_force_eV_per_A": 0.014}, "notes_on_the_results": {"warnings": ["BeTe's bare levels, and so the dipole, are those of its partly filled plane, and may be far from a real surface's. So may the line-up, where the crystals hardly bond.", "Alone, the slab of BeTe has rearranged, moving an atom of Be by 1.9 Å. Its bare levels are that slab's, and the work is measured against it."]}, "run_times": ["structure search with the learned potential PET-MAD and D3 (180 atoms): 588 s on 16 vCPUs (AMD EPYC).", "r²SCAN+rVV10 potentials and edges of a bulk crystal in our DFT code (2 atoms): 4 s on 16 vCPUs (AMD EPYC).", "HSE06 band edges of a bulk crystal in our DFT code (2 atoms): 6 s on 16 vCPUs (Intel Xeon).", "r²SCAN+rVV10 relaxation of a slab in our DFT code, 5 runs (84 to 180 atoms): 96 to 1,794 s each on 16 vCPUs (AMD EPYC, Intel Xeon).", "r²SCAN+rVV10 single point of a slab in our DFT code, 5 runs (84 to 180 atoms): 65 to 620 s each on 16 vCPUs (AMD EPYC, Intel Xeon)."]}